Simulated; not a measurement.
{"formula": "Y2InSbO7", "space_group": "Imma", "property": "band gap", "method": {"name": "HSE06, without phonons or spin–orbit coupling, but for the values that name the coupling", "program": "dft"}, "notes": ["The change that spin–orbit coupling makes to the gap is from HSE06 made self-consistent with it."], "structure": {"cell": {"a": 7.28, "b": 7.468, "c": 10.408}, "sites": [["Y", "4a", 0, 0, 0], ["Y", "4c", 0.25, 0.25, 0.25], ["In", "4d", 0.25, 0.25, 0.75], ["Sb", "4b", 0, 0, 0.5], ["O", "4e", 0, 0.25, 0.1298], ["O", "4e", 0, 0.25, 0.4342], ["O", "4e", 0, 0.25, 0.8564], ["O", "16j", 0.2011, 0.0229, 0.6252]], "relaxed_in": "r²SCAN", "starting_structure": "a guess, made by putting other elements into another crystal's structure, and relaxing or resizing it with learned potentials"}, "values": {"band_gap_eV": 4.03, "gap_type": "direct", "valence_top_at": "Γ", "conduction_bottom_at": "Γ", "least_direct_gap_eV": 4.03, "band_gap_with_spin_orbit_eV": 4.03, "least_direct_gap_with_spin_orbit_eV": 4.03}, "measured": ["Measured on Y2InSbO7 (pyrochlore, Fd-3m): optical gap 2.62 eV."], "ground_state": {"method": "r²SCAN", "program": "dft", "energy_above_hull_meV_per_atom": 0, "band_gap_eV": 3.08, "band_gap_with_spin_orbit_eV": 3.09, "magnetic_order": "none"}, "notes_on_the_results": {"on_the_method": {"known_error": "In our tests on crystals other than halides to which it gave 4 to 6 eV, HSE06 missed 14 measured band gaps by 0.4 eV on average, nearly always too narrow, and 28 edges of absorption by as much, either way."}}, "run_times": {"this_property": ["HSE06 single point with band energies (22 atoms, 3×3×3 k-mesh, bands at 3 k-points): 25 s on 16 vCPUs (AMD EPYC).", "HSE06 single point (22 atoms, 16 k-points): 14 s on 16 vCPUs (AMD EPYC).", "HSE06+SOC single point (22 atoms, 16 k-points): 73 s on 16 vCPUs (AMD EPYC).", "Together these used 30 vCPU-minutes."]}}